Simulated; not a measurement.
{"material": "amorphous La₆₀Si₃₅Y₅ oxide", "family": "silicate, aluminate and oxynitride glasses", "design": {"Al": 0, "Mg": 0, "Sr": 0, "La": 60, "Y": 5, "Sc": 0, "Ta": 0, "Ti": 0, "nitrogen": 0}, "nominal_atomic_percent": {"La": 22.43, "Si": 13.08, "Y": 1.87, "O": 62.62}, "method": "One small cell of this glass, which a learned potential quenched from the melt. r²SCAN in the DFT code relaxed the atoms without spin, in a cell whose volume the potential had set, and HSE06 was run on the result. A gap lies between a cell's highest filled and lowest empty levels at Γ, so tail and defect states count. The formation energy is from the elements' crystals and O₂ and N₂ molecules, with no correction. The quench is many orders of magnitude faster than any real melt's, and the glass has no hydrogen or pores, so a deposited film may be denser or lighter. This composition may crystallise or unmix when it is really melted.", "check_against_measurements": "None of these values has been checked against measurements.", "atoms_in_the_cell": {"La": 17, "O": 49, "Si": 11, "Y": 1}, "shows_crystalline_order": false, "formation_energy_ev_per_atom": -3.454, "r2scan_gap_ev": 4.428, "hse06_gap_ev": 5.604, "relaxation": {"converged": true, "steps": 8, "energy_change_ev": -0.133, "largest_force_left_ev_per_angstrom": 0.037}, "structure_from_the_learned_potential": {"cubic_cell_side_angstrom": 10.55, "positions_angstrom": {"La": [[7.506, 4.243, 7.073], [1.095, 2.337, 0.536], [8.669, 9.364, 1.579], [2.057, 8.353, 1.476], [6.028, 6.487, 10.298], [3.372, 10.237, 5.168], [9.097, 6.97, 4.997], [3.187, 3.35, 8.018], [7.391, 0.182, 8.391], [5.095, 1.628, 0.917], [5.169, 6.875, 5.243], [3.451, 10.297, 8.862], [7.493, 10.464, 4.703], [10.106, 5.773, 9.68], [7.615, 4.017, 3.18], [0.239, 1.094, 7.0], [2.341, 3.389, 3.95]], "O": [[0.809, 5.515, 7.595], [5.634, 0.636, 6.285], [1.163, 5.921, 3.753], [0.399, 9.527, 2.532], [6.157, 6.351, 7.602], [7.035, 5.539, 4.924], [7.723, 4.946, 9.817], [3.745, 3.45, 1.857], [1.522, 10.179, 10.435], [1.754, 4.506, 10.038], [4.115, 9.786, 1.626], [5.371, 9.021, 3.922], [2.689, 1.083, 7.195], [3.517, 6.008, 1.156], [6.543, 0.062, 2.227], [6.305, 8.138, 1.459], [7.468, 2.525, 8.947], [7.288, 8.395, 6.322], [0.783, 9.349, 8.095], [0.776, 7.771, 5.556], [9.215, 5.666, 2.832], [2.875, 6.286, 5.792], [2.785, 8.089, 3.812], [5.192, 3.284, 6.797], [2.331, 7.122, 9.686], [4.17, 5.196, 9.335], [9.85, 3.363, 7.704], [0.958, 0.3, 4.89], [8.748, 6.545, 7.559], [0.66, 3.905, 2.328], [9.607, 3.459, 0.026], [9.376, 0.869, 3.214], [0.604, 6.366, 1.227], [9.683, 4.658, 5.504], [6.838, 2.531, 4.91], [3.588, 8.796, 6.952], [7.21, 2.823, 1.011], [3.186, 1.971, 9.87], [1.5, 1.402, 2.675], [7.267, 8.267, 9.051], [8.685, 0.535, 6.535], [5.491, 0.33, 9.637], [8.424, 8.619, 3.599], [4.102, 5.217, 3.705], [5.918, 5.107, 1.774], [1.418, 3.366, 6.188], [10.119, 8.361, 10.353], [9.672, 0.336, 9.517], [4.174, 1.987, 4.611]], "Si": [[0.164, 4.309, 6.697], [0.195, 9.654, 9.596], [5.426, 2.14, 5.655], [4.365, 4.934, 2.155], [0.384, 0.397, 3.354], [8.018, 3.347, 10.243], [0.222, 5.436, 2.468], [5.524, 9.297, 2.3], [1.936, 7.03, 4.677], [7.384, 7.448, 7.647], [2.874, 5.661, 10.197]], "Y": [[1.901, 7.484, 7.478]]}}, "structure_relaxed_by_dft": {"cubic_cell_side_angstrom": 10.55, "positions_angstrom": {"La": [[7.522, 4.264, 7.068], [1.066, 2.335, 0.542], [8.688, 9.354, 1.593], [2.065, 8.367, 1.473], [5.983, 6.518, 10.288], [3.374, 10.227, 5.185], [9.132, 6.99, 5.032], [3.204, 3.335, 8.009], [7.338, 0.183, 8.349], [5.074, 1.597, 0.922], [5.191, 6.896, 5.208], [3.401, 10.302, 8.886], [7.504, 10.49, 4.674], [10.097, 5.74, 9.678], [7.615, 4.041, 3.157], [0.22, 1.103, 7.009], [2.357, 3.368, 3.97]], "O": [[0.798, 5.572, 7.588], [5.662, 0.656, 6.277], [1.168, 5.868, 3.812], [0.423, 9.481, 2.594], [6.124, 6.357, 7.566], [7.063, 5.561, 4.906], [7.692, 4.963, 9.833], [3.726, 3.45, 1.83], [1.457, 10.213, 10.457], [1.738, 4.527, 10.04], [4.123, 9.751, 1.616], [5.378, 9.039, 3.928], [2.709, 1.081, 7.188], [3.516, 6.015, 1.165], [6.558, 0.056, 2.226], [6.301, 8.137, 1.456], [7.477, 2.543, 8.933], [7.307, 8.404, 6.32], [0.844, 9.366, 8.099], [0.845, 7.794, 5.54], [9.242, 5.673, 2.874], [2.908, 6.274, 5.811], [2.837, 8.009, 3.784], [5.194, 3.303, 6.733], [2.402, 7.147, 9.695], [4.162, 5.176, 9.348], [9.929, 3.404, 7.834], [0.954, 0.363, 4.883], [8.708, 6.528, 7.566], [0.651, 3.881, 2.369], [9.556, 3.468, 0.077], [9.396, 0.847, 3.139], [0.624, 6.361, 1.262], [9.625, 4.632, 5.602], [6.823, 2.527, 4.829], [3.641, 8.799, 6.939], [7.149, 2.826, 0.999], [3.127, 1.967, 9.87], [1.53, 1.362, 2.628], [7.215, 8.264, 9.034], [8.69, 0.592, 6.514], [5.463, 0.342, 9.641], [8.405, 8.618, 3.61], [4.076, 5.185, 3.703], [5.9, 5.128, 1.773], [1.415, 3.398, 6.202], [10.125, 8.327, 10.308], [9.634, 0.281, 9.458], [4.181, 1.949, 4.584]], "Si": [[0.169, 4.317, 6.749], [0.185, 9.636, 9.574], [5.436, 2.14, 5.615], [4.349, 4.919, 2.148], [0.4, 0.392, 3.342], [7.973, 3.358, 10.25], [0.244, 5.429, 2.502], [5.537, 9.296, 2.307], [1.973, 6.997, 4.683], [7.354, 7.446, 7.636], [2.876, 5.662, 10.207]], "Y": [[1.946, 7.491, 7.47]]}}, "run_times": ["a learned potential's quench at 7 K/ps in LAMMPS, 4 melts to a run, 4 runs (396 to 401 atoms): 2,825 to 4,601 s each on 4 vCPUs (AMD EPYC).", "a learned potential's quench of 6 small cells in LAMMPS (80 atoms): 291 s on 4 vCPUs (AMD EPYC).", "r²SCAN relaxation, 6 runs (78 to 83 atoms): 31 to 263 s each on 16 vCPUs (AMD EPYC, Intel Xeon).", "r²SCAN single point, 6 runs (78 to 83 atoms): 7 to 16 s each on 16 vCPUs (AMD EPYC).", "HSE06 single point, 6 runs (78 to 83 atoms): 13 to 52 s each on 16 vCPUs (AMD EPYC, Intel Xeon)."]}